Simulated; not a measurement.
{"formula": "LaAu2InGe", "space_group": "P4/nmm", "property": "orbital make-up of the electronic states", "method": {"name": "r²SCAN, with Löwdin's projections of the states", "program": "our DFT code", "known_error": "In our tests on 61 crystals, our DFT code and VASP agreed within 0.05 eV on a centre and 1 point on a share nine times in ten, but another choice of orbitals often changes a share by 10 to 60% of itself, and typically moves a centre by 0.1 eV, or by 0.3 for an early metal's d and 0.7 for a metal's p."}, "notes": ["Our DFT code projects the states on free atoms' orbitals, made orthogonal by Löwdin's method, and our own script averages over energy, so counts and shares are approximate.", "A shell's centre is the mean energy of the middle 80% of its filled states, over all its element's atoms, and its marks are the means around their 10% and 90% points. Its count includes its share of the bonds, so a formally empty shell has one too.", "Energies are from the Fermi level, and states are counted down to −12 eV, or −17 for La 5d, In 5s, In 5p, Ge 4s and Ge 4p. A shell may have gaps between its marks, so its centre is a mean and needn't be a level. Weight in a distant band can pull a mark far out, and the centre too.", "Densities of states are of both spins, and are converged to about 5%, except beside narrow peaks and in dips. Those at the Fermi level are averaged over about 0.1 eV, so beside a steep edge they take in its tail.", "The rest of the states lies in shells that aren't named, such as most elements' outer s, or in no orbital, as between the atoms. Most metals' empty p shells aren't projected on, so their neighbours' counts and shares take in part of that weight.", "The d shell of La is wide enough to take in part of the neighbours' states, so its weight in the filled states and at the Fermi level can be too high.", "The f shell of La is empty in the free atom, so its count is mixed in from other states, and its weight in the filled states and at the Fermi level depends much on the projection.", "These states are calculated without spin–orbit coupling, which would split Au 5d and In 5p."], "structure": {"origin_choice": 2, "cell": {"a": 4.467, "c": 11.194}, "sites": [["La", "2c", 0.25, 0.25, 0.2265], ["Au", "2a", 0.75, 0.25, 0], ["Au", "2c", 0.25, 0.25, 0.6499], ["In", "2b", 0.75, 0.25, 0.5], ["Ge", "2c", 0.25, 0.25, 0.8721]], "relaxed_in": "r²SCAN", "starting_structure": "a guess, made by putting other elements into another crystal's structure, and relaxing or resizing it with learned potentials"}, "values": {"filled_shells": {"La 5d": {"electrons_per_atom": 2.1, "centre_eV": -2.45, "lower_mark_eV": -7.3, "upper_mark_eV": -0.3}, "La 4f": {"electrons_per_atom": 0.2, "centre_eV": -1.9, "lower_mark_eV": -5.5, "upper_mark_eV": -0.2}, "Au 5d": {"electrons_per_atom": 9.6, "centre_eV": -5.1, "lower_mark_eV": -6.2, "upper_mark_eV": -3.6}, "In 5s": {"electrons_per_atom": 1.2, "centre_eV": -5.82, "lower_mark_eV": -8.8, "upper_mark_eV": -1.7}, "In 5p": {"electrons_per_atom": 2.3, "centre_eV": -3.12, "lower_mark_eV": -7.3, "upper_mark_eV": -0.5}, "Ge 4s": {"electrons_per_atom": 1.5, "centre_eV": -8.88, "lower_mark_eV": -10.4, "upper_mark_eV": -2.6}, "Ge 4p": {"electrons_per_atom": 3.1, "centre_eV": -3.31, "lower_mark_eV": -6.4, "upper_mark_eV": -0.6}}, "states_at_the_fermi_level_per_eV_per_atom": 0.34, "mean_states_per_eV_per_atom_in_ranges_from_the_fermi_level": {"−1.5 to 0 eV": 0.51, "−0.3 to 0 eV": 0.4, "0 to 0.3 eV": 0.32, "0 to 1.5 eV": 0.33}, "shares_at_the_fermi_level_percent": {"La 5d": 35, "Ge 4p": 19, "In 5p": 16, "Au 5d": 10, "La 4f": 6, "In 5s": 2, "Ge 4s": 2, "the rest": 11}, "states_at_the_fermi_level_per_eV_per_atom_of_its_element": {"La 5d": 0.59, "La 4f": 0.095, "Au 5d": 0.083, "In 5s": 0.035, "In 5p": 0.28, "Ge 4s": 0.028, "Ge 4p": 0.33}}, "ground_state": {"method": "r²SCAN", "program": "our DFT code", "energy_above_hull_meV_per_atom": 0, "magnetic_order": "none"}, "notes_on_the_results": {"notes": ["Within 1.5 eV of the Fermi level the density of states, per eV and atom and averaged over about 0.1 eV, is highest (0.91) at the upper end of that range. Within 1.5 eV of the Fermi level it is lowest (0.21) at +1.00 eV."]}, "run_times": {"this_property": ["Our DFT code, r²SCAN single point with density of states (10 atoms, 256 k-points, 1,350-point k-mesh for the density of states): 24 s on 16 vCPUs (AMD EPYC)."]}}